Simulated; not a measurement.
{"property": "ideal shear strength", "host": "Sb2Te3", "host_structure": "tetradymite", "load": "shear on (0 0 0 1) along [2 -1 -1 0]", "series": ["Ideal strengths of tetradymite Sb2Te3", "The ideal strength of tetradymite crystals in shear on (0 0 0 1) along [2 -1 -1 0]"], "definition": "The crystal's (0 0 0 1) planes, whose normal is z, are sheared evenly towards [2 -1 -1 0], which is x, with its atoms and the other five stresses relaxed. The ideal strength is the first peak of the true stress against the engineering strain, along a path that keeps the cell's periodicity and the symmetry that the load leaves. It is an upper bound for a crystal with no defects, and real ones usually fail far below it.", "method": "r²SCAN+rVV10, rev-vdW-DF2 and optB88-vdW each relaxed the crystal and followed its own path, in VASP 6.6.1 (a patched build), in a cell of 5 atoms with 864 k-points and Gaussian smearing of 0.1 eV. All values are from plane waves to 600 eV and the PAW datasets Sb_d_GW and Te (but Te_sv_GW in rev-vdW-DF2 and Te_sv_GW in optB88-vdW). Stresses were corrected for the basis's Pulay stress. An optimiser of ours relaxed whatever the load's symmetry leaves free, until what was left should change the stress by about 1% or 0.02 GPa, though a point, even the peak, can be some 6% high where the crystal is about to give way. The highest point was then nudged, within that symmetry, and relaxed again more tightly. A fall of under 2% or 0.03 GPa isn't counted as a peak. The peak is the highest calculated point, so its strain can be off by half a step, and its stress can be about 2% low. The runs had no spin, and at the highest stress a start from parallel moments found no lower state. r²SCAN+rVV10's path was tested near its highest stress, and further back if it was unstable there. The test took the phonons by finite displacements (Phonopy), at the 7 wavevectors of a supercell of 35 atoms with 16 k-points, and long waves in every direction from the elastic constants under that stress. It misses instabilities at other wavevectors, and any that has healed by that strain. Wavevectors are in the conventional cell's reciprocal vectors. Gaps are those on the k-mesh. There is no spin–orbit coupling, zero-point motion or temperature.", "known_errors": "On the cases calculated so far, the main method missed its check against published measurements, most of them taken from abstracts or at second hand: a crystal's lowest limit in shear differed from the stress at an indenter's first pop-in by 38% (1.9 GPa) at the median of 22 crystals, and was the higher in 12, and the order was right in 83% of the pairs whose measurements differ by over 30%. In a sample of cases, a finer k-mesh with less smearing moved most peaks by under 1%, but several metals' by up to 7%. Where a curve pauses, the mesh can also decide whether that pause counts as the first peak, and so change the value severalfold. Single points in a second code, our DFT code, on the same structures gave most peak stresses within 2%, and all over 1 GPa within 6%. ", "peak_stress_GPa": {"r2SCAN+rVV10": 0.57, "rev-vdW-DF2": 0.72, "optB88-vdW": 0.63}, "agreement": "The methods span 0.15 GPa, or 23% of their mean size.", "strain_at_the_peak_percent": {"r2SCAN+rVV10": 5.2, "rev-vdW-DF2": 5.2, "optB88-vdW": 5.2}, "how_the_path_ends": {"r2SCAN+rVV10, rev-vdW-DF2 and optB88-vdW": "The stress passes through a smooth peak."}, "earlier_instability": "In r²SCAN+rVV10 no tested phonon or long wave is clearly unstable at a strain of 4.4%, where the stress is 96% of its highest.", "peak_stress_over_modulus_under_this_load_r2SCAN+rVV10": 0.035, "unstrained_crystal": {"space_group": "R-3m (166)", "conventional_cell_to_which_the_indices_refer": {"r2SCAN+rVV10": {"a_ang": 4.292, "c_ang": 31.008, "gamma": 120.0}, "rev-vdW-DF2": {"a_ang": 4.323, "c_ang": 30.561, "gamma": 120.0}, "optB88-vdW": {"a_ang": 4.349, "c_ang": 30.834, "gamma": 120.0}}, "modulus_under_this_load_from_the_elastic_constants_r2SCAN+rVV10_GPa": 16.3, "the_same_from_a_parabola_through_the_path's_first_three_points_r2SCAN+rVV10_GPa": 18.1, "structure_r2SCAN+rVV10": {"cell_ang": [[2.146, 1.239, 10.336], [-2.146, 1.239, 10.336], [0.0, -2.478, 10.336]], "atoms_ang": ["Sb 0.000 0.000 12.316", "Sb 0.000 0.000 18.692", "Te 0.000 0.000 0.000", "Te 0.000 0.000 6.656", "Te 0.000 0.000 24.352"]}}, "path_r2SCAN+rVV10": {"columns": ["strain_percent", "stress_GPa", "energy_meV_per_atom", "volume_change_percent", "strain_along_z_percent", "the_Sb–Te_bond_that_stretches_most_ang", "space_between_layers_ang", "gap_eV"], "rows": ["0.0 | 0.0 | 0.0 | 0.0 | 0.0 | 3.172 | 2.976 | 0.28", "1.4 | 0.23 | 0.3 | 0.0 | 0.0 | 3.176 | 2.979 | 0.28", "2.4 | 0.39 | 1.0 | 0.2 | 0.2 | 3.176 | 2.997 | 0.28", "3.0 | 0.44 | 1.5 | 0.3 | 0.4 | 3.176 | 3.012 | 0.29", "3.5 | 0.5 | 2.0 | 0.3 | 0.5 | 3.176 | 3.02 | 0.29", "4.4 | 0.55 | 2.9 | 0.6 | 0.7 | 3.176 | 3.048 | 0.3", "5.2 | 0.57 | 3.9 | 0.9 | 1.2 | 3.174 | 3.089 | 0.32", "5.7 | 0.56 | 4.4 | 0.9 | 1.2 | 3.174 | 3.095 | 0.31", "6.1 | 0.54 | 4.9 | 1.1 | 1.4 | 3.172 | 3.114 | 0.32", "7.0 | 0.47 | 5.9 | 1.5 | 2.0 | 3.169 | 3.167 | 0.35"]}, "tests_of_stability_r2SCAN+rVV10": {"columns": ["strain_percent", "lowest_phonon", "stiffness_of_the_softest_long_wave_GPa"], "rows": ["4.4 | 1.22 THz at q = (0.429, -0.286, -1.429) | 2.8"]}, "path_rev-vdW-DF2_strain_percent_and_stress_GPa": "0.0 0.0; 1.4 0.28; 3.5 0.59; 4.4 0.68; 5.2 0.72; 6.1 0.7; 7.0 0.67", "path_optB88-vdW_strain_percent_and_stress_GPa": "0.0 0.0; 1.4 0.25; 3.5 0.54; 4.4 0.6; 5.2 0.63; 6.1 0.62; 7.0 0.59", "at_the_highest_stress_r2SCAN+rVV10": {"space_group": "P-1 (2)", "stresses_xx_yy_zz_yz_xz_xy_GPa_tension_positive": [-0.01, 0.0, 0.0, 0.01, 0.57, 0.0], "bonds_in_the_cell_with_their_lengths_unstrained_and_here_ang": ["2 Sb–Te: 3.00 to 3.01", "4 Sb–Te: 3.17 to 3.17", "4 Sb–Te: 3.00 to 3.00", "2 Sb–Te: 3.17 to 3.16"], "structure": {"cell_ang": [[2.7, 1.084, 10.457], [-1.58, 1.084, 10.457], [0.508, -2.632, 10.457]], "atoms_ang": ["Sb 0.568 -0.154 12.439", "Sb 1.060 -0.310 18.931", "Te 0.000 0.000 0.000", "Te 0.497 -0.152 6.773", "Te 1.131 -0.312 24.598"]}}, "run_times": ["r²SCAN+rVV10 relaxation of the crystal, in VASP (5 atoms): 4,817 s on 16 vCPUs (Intel Xeon).", "r²SCAN+rVV10 relaxations along the path, in VASP, 10 runs (5 atoms): 1,928 to 5,843 s each on 16 vCPUs (AMD EPYC).", "r²SCAN+rVV10 single point at the peak, and a trial of moments, in VASP (5 atoms): 20,049 s on 16 vCPUs (Intel Xeon).", "r²SCAN+rVV10 phonons and stiffness of the unstrained crystal, in VASP (20 atoms): 12,957 s on 32 vCPUs (AMD EPYC).", "r²SCAN+rVV10 phonons and stiffness of the strained crystal, in VASP (35 atoms): 21,426 s on 32 vCPUs (AMD EPYC).", "rev-vdW-DF2 relaxation of the crystal, in VASP (5 atoms): 3,486 s on 16 vCPUs (AMD EPYC).", "rev-vdW-DF2 relaxations along the path, in VASP, 7 runs (5 atoms): 1,650 to 8,629 s each on 16 vCPUs (AMD EPYC, Intel Xeon).", "optB88-vdW relaxation of the crystal, in VASP (5 atoms): 3,812 s on 16 vCPUs (AMD EPYC).", "optB88-vdW relaxations along the path, in VASP, 7 runs (5 atoms): 2,154 to 6,839 s each on 16 vCPUs (AMD EPYC, Intel Xeon)."]}